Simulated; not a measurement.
{"film": "amorphous In–Sb oxide (In:Sb = 5:1)", "defect": "an oxygen vacancy", "series": "Oxygen vacancies in amorphous In–Sb oxide (In:Sb = 5:1), from site to site", "method": "Plane-wave PAW DFT in our DFT code, at the one k-point (¼, ¼, ¼) and at the film's own fixed lattice. r²SCAN found the structures, with the middle of a smooth cutoff at 330 eV in the searches and then at 540 eV. HSE06, DD-PBE0 and HISS are single points at those structures, at 510 eV. DD-PBE0 has 1/ε∞ = 0.25 of exact exchange, by the film's calculated ε∞, and HISS is a double range-separated hybrid. An even number of electrons was relaxed without spin, and then tested for a lower magnetic state in r²SCAN, but in the hybrids only at saddles with a narrow gap. \"HSE06, relaxed\" is no single point, but has each structure converged again in HSE06. At each charge DFT relaxed starting structures about the site, and for a full shell that stayed there a learned potential proposed more. The lowest form at the site was taken, which needn't be the lowest in the cell. Where hops were searched, it then settled, step by step, into any lower minimum that it reaches with its electrons kept, either over less than 0.2 eV or, if that minimum is no hop away, by a way no higher than its lowest hop. Values are for the settled form unless they say otherwise. A vacancy lies at that O site of the perfect film which is left over when all O are matched to those by the least movement, so it can move while trapped electrons stay on some of the same metals. An ionised one often settles at another site, and its main level then includes that move. Annealing, which wasn't done, would let an ionised one find lower sites and the glass close up further about it, and so raise its levels. Where no other start held two electrons, some moved metals or an O by 1 to 3 Å to make room for them, and how fast such a form arises is unknown. A hop moves an O or H by over 1.5 Å to another site, or changes what an H is bonded to. It keeps any trapped electrons at every minimum and saddle on its way, and in r²SCAN has a barrier back of at least 0.15 eV. Its barrier is r²SCAN's highest saddle over the start, with no zero-point energy or correction for images. Where it has several, those within 0.1 eV of that one were tested too, and some lower ones, as where its prefactor is large. Its rate adds the waiting time over any of them that lengthens the wait by a quarter or more in some method. An untested one may still be the slowest. A rate is along that one way, and counts no time in any minimum but the start. A hop's end may fall further. A single hop may be undone, so these aren't the activation energies of diffusion. Climbing-image nudged elastic bands (NEBs) ran towards the likeliest neighbouring minima. A saddle was sought at each hump, and any that converged was relaxed down both sides, until saddles, or NEBs with no hump, joined the two ends, or a few rounds had run. The lowest hops found are given, with each sort of end in turn. Rates are from harmonic transition-state theory with quantum modes and no thermal expansion, times Skodje and Truhlar's tunnelling factor for a parabolic barrier. A prefactor is one saddle's rate divided by exp(−barrier/kT), so it includes the zero-point energy, which the barrier leaves out. Every method's rate has r²SCAN's prefactor, in which any other mode within 15 cm⁻¹ of zero counts as 15. The modes are the whole cell's, at the lower cutoff. Structures and charges are r²SCAN's. A metal counts as bonded to O and to H within 2.65 and 2.45 Å for In and 2.55 and 2.25 Å for Sb. A bond to O is broken or made if it passes that by 0.15 Å on both sides. Coordinates are in Å from the O, the vacant site, the H or the middle of two H.", "film's_making": "The film is modelled by 6 cubic and periodic cells of 160 atoms, with no surface and no hydrogen of their own. They're fully oxidised (In at +3, Sb at +5), so no cation dopes them, and they have no carriers. A learned potential cooled each from a melt, at 30 K/ps from 1,900 to 700 K, at no pressure. Its cations began mixed at random, and cells so small can't show whether they would separate. 4 more of this film's cells were dropped for an O–O bond. r²SCAN relaxed the cells to zero pressure, though a cube keeps a shear stress, mostly of 1 to 2 GPa, and aged them: it put a vacancy (neutral, and +2) or a proton at each O, or a hydride beside each metal atom, relaxed, undid that and relaxed again, and kept forms that were over 0.04 eV lower with no O–O or metal–metal bond. A wider search can still find lower ones. A sputtered or ALD film isn't made so, and its structure may differ.", "known_errors": "A random sample of defects was repeated, across some tens of amorphous oxides of In or Sn with various other cations. At the same structures, 55 r²SCAN barriers differed in VASP by 0.04 eV (root mean square; 5% of their mean). Against the RPA at the same structures, 227 barriers differed by 14% of their mean in r²SCAN, 8% in HSE06, 7% in DD-PBE0 and 18% in HISS (root mean squares). On average r²SCAN's were 7% lower, and HISS's 7% higher. The following tests are of the same methods in amorphous In–Ga–Zn oxides, and not in this film. At 34 sites r²SCAN's search was repeated with twice the effort and another seed. Of their 50 lowest barriers, 37 stayed within 0.05 eV. The rest moved by a median of 24%, and three several-fold, mostly as the defect began in another form. At the full cutoff and with opposite finite differences, 12 hops' r²SCAN prefactors moved by 0.08 of a decade (root mean square; 20%), but the harmonic approximation itself wasn't tested. Converged again in cells eight times as large, in r²SCAN at the lower cutoff, 61 barriers moved by 0.10 eV (root mean square; 12% of their mean), and most where the defect rearranges the film widely. Nine more had saddles whose filled level lay over r²SCAN's conduction edge or within 0.3 eV of it, and at least four of those ionised. Even with their electrons kept at the defect, the nine fell by 25% on average (17% in HSE06 at those structures), and two by over 75%. ", "lab_check": "Nothing that this method gives for defects in this film has been checked against measurements. Against six measured amorphous oxides with Sn or Mg, HSE06's gaps were on average 31% too narrow, and HISS's and DD-PBE0's 12 and 15% off (root mean squares). What follows is of the same method in oxides of In, Ga and Zn alone. We found no measured barrier or rate that is known to be this defect's, so these values are unchecked. Models of films' anneals and transistors' drift that were built on like calculations have missed their tests against measurements.", "cell": {"atoms": "In50 Sb10 O100", "side_Å": 12.94, "film's_density_g/cm³": 6.74}, "site": "cell 6, site 141 (In2Sb), an O that was chosen at random, apart from its cell's others", "charges": [{"charge": "+2", "start": {"vacant_O_site_in_the_perfect_film,_which_isn't_the_chosen_one": {"its_metals_(and_how_many_O_each_has)": "Sb at 1.99 Å (6 O), In at 2.15 Å (5 O), In at 2.22 Å (5 O)", "Bader_charge_e": -1.29, "electron's_potential_energy_over_the_mean_at_O_eV": -0.09}}, "search": "20 relaxations at neighbouring places, 84 NEBs and 93 saddles", "hops": [{"hop": "the vacancy moves", "saddles_on_the_way": 2, "film's_change": {"furthest_move": "O by 2.26 Å", "move_over_0.5_Å": "2 O", "bonds_broken": "2 In–O", "bonds_made": "3 In–O"}, "saddle": {"its_unstable_mode_moves_most": "O", "moving_O's_metals": "Sb at 1.89 Å (5 O), In at 2.07 Å (5 O)", "atoms_within_3.5_Å_of_the_moving_O_xyz": "O 0.00 0.00 0.00; Sb -1.44 0.96 -0.75; In 0.45 -1.89 0.70; O -0.24 2.54 -0.77; O -2.63 -0.60 -0.56; O 2.74 1.05 -0.02; O 1.80 -0.85 2.28; O 2.12 -2.08 -0.66; In 1.80 2.26 -1.35; O -1.22 -3.08 -0.39; O -1.87 1.15 -2.61", "imaginary_wavenumber_cm⁻¹": 59}, "end": {"metals_about_the_emptied_site": "In2Sb"}, "end_over_the_start_eV": {"r²SCAN": 0.07, "HSE06": 0.11, "DD-PBE0": 0.11, "HISS": 0.15, "HSE06, relaxed": 0.13}, "barrier_eV": {"HSE06": 0.16, "DD-PBE0": 0.16, "HISS": 0.11}, "barrier's_range_across_methods": {"eV": 0.12, "percent_of_their_mean": 71}, "repeats": [{"method": "Exact exchange with RPA correlation in our DFT code, on r²SCAN's orbitals, with a screening cutoff of 200 eV and at the same k-point and structures. The program warns of so coarse a mesh, but in one InGaZnO₄ cell a 2×2×2 one moved a level and two barriers by under 0.01 eV (about 1% of a barrier).", "barrier_eV": 0.17}], "zero-point_change_eV": 0.02, "rates": {"100 °C": {"prefactor_THz": 0.42, "log10_of_the_rate_per_second": {"r²SCAN": 8.6, "HSE06": 9.5, "DD-PBE0": 9.4, "HISS": 10.1}, "range_in_decades": 1.6}, "250 °C": {"prefactor_THz": 0.46, "log10_of_the_rate_per_second": {"r²SCAN": 9.5, "HSE06": 10.1, "DD-PBE0": 10.1, "HISS": 10.6}, "range_in_decades": 1.1}, "400 °C": {"prefactor_THz": 0.48, "log10_of_the_rate_per_second": {"r²SCAN": 10.0, "HSE06": 10.5, "DD-PBE0": 10.5}, "range_in_decades": 0.5}}, "notes": ["At the saddle, a run in relaxed HSE06 failed.", "In HISS there is little or no barrier back, so the end wouldn't last.", "No rate is given where the highest saddle counted, with its zero-point energy, is under 2kT, or where it would pass kT/h, as the theory then fails."]}, {"hop": "the vacancy moves", "saddles_on_the_way": 1, "film's_change": {"furthest_move": "O by 2.24 Å", "move_over_0.5_Å": "3 O", "bonds_broken": "4 In–O and 1 Sb–O", "bonds_made": "2 In–O and 1 Sb–O"}, "saddle": {"its_unstable_mode_moves_most": "O", "moving_O's_metals": "In at 2.03 Å (5 O), In at 2.39 Å (6 O), In at 2.43 Å (6 O)", "atoms_within_3.5_Å_of_the_moving_O_xyz": "O 0.00 0.00 0.00; In 0.41 -0.22 1.98; In -1.80 -0.94 -1.27; In -0.80 2.28 -0.19; O -1.35 1.09 -1.91; Sb 2.48 1.15 -0.19; O 1.17 2.52 0.42; O 1.85 1.34 -2.01; O -0.20 -1.33 -2.73; O -1.70 -0.79 2.44; O 2.60 0.40 1.63; In 1.35 -2.35 -1.63; O 0.48 1.59 2.94; In 0.44 0.60 -3.38", "imaginary_wavenumber_cm⁻¹": 118}, "end": {"metals_about_the_emptied_site": "In3Sb"}, "end_over_the_start_eV": {"r²SCAN": -0.48, "HSE06": -0.56, "DD-PBE0": -0.56, "HISS": -0.72, "HSE06, relaxed": -0.53}, "barrier_eV": {"HSE06": 0.38, "DD-PBE0": 0.38, "HISS": 0.45, "HSE06, relaxed": 0.39}, "barrier's_range_across_methods": {"eV": 0.15, "percent_of_their_mean": 39}, "zero-point_change_eV": -0.04, "rates": {"100 °C": {"prefactor_THz": 38.0, "log10_of_the_rate_per_second": {"r²SCAN": 9.5, "HSE06": 8.4, "DD-PBE0": 8.4, "HISS": 7.5, "HSE06, relaxed": 8.3}, "range_in_decades": 2.0}, "250 °C": {"prefactor_THz": 35.0, "log10_of_the_rate_per_second": {"r²SCAN": 10.6, "HSE06": 9.8, "DD-PBE0": 9.9, "HISS": 9.2, "HSE06, relaxed": 9.8}, "range_in_decades": 1.4}, "400 °C": {"prefactor_THz": 34.0, "log10_of_the_rate_per_second": {"r²SCAN": 11.3, "HSE06": 10.6, "DD-PBE0": 10.7, "HISS": 10.1, "HSE06, relaxed": 10.6}, "range_in_decades": 1.1}}}, {"hop": "the vacancy moves", "saddles_on_the_way": 1, "film's_change": {"furthest_move": "O by 2.89 Å", "move_over_0.5_Å": "4 O", "bonds_broken": "5 In–O", "bonds_made": "5 In–O"}, "saddle": {"its_unstable_mode_moves_most": "O", "moving_O's_metals": "Sb at 1.91 Å (5 O), In at 2.12 Å (5 O), In at 2.19 Å (5 O)", "atoms_within_3.5_Å_of_the_moving_O_xyz": "O 0.00 0.00 0.00; Sb 1.84 -0.10 -0.49; In -1.66 1.21 -0.54; In -0.72 -1.21 1.67; O -2.31 -0.75 0.30; O 2.10 -0.63 1.39; O 1.19 0.13 -2.34; O -0.34 0.51 2.72; O -2.17 -0.01 -2.22; O 2.63 1.65 -0.34; O 0.43 2.78 -1.47", "imaginary_wavenumber_cm⁻¹": 36}, "end": {"metals_about_the_emptied_site": "In2Sb"}, "end_over_the_start_eV": {"r²SCAN": -0.07, "HSE06": -0.06, "DD-PBE0": -0.06, "HISS": -0.16, "HSE06, relaxed": -0.06}, "barrier_eV": {"HSE06": 0.27, "DD-PBE0": 0.27, "HISS": 0.08}, "barrier's_range_across_methods": {"eV": 0.28, "percent_of_their_mean": 114}, "zero-point_change_eV": 0.05, "rates": {"100 °C": {"prefactor_THz": 0.056, "log10_of_the_rate_per_second": {"r²SCAN": 5.8, "HSE06": 7.1, "DD-PBE0": 7.1, "HISS": 9.6}, "range_in_decades": 3.8}, "250 °C": {"prefactor_THz": 0.071, "log10_of_the_rate_per_second": {"r²SCAN": 7.3, "HSE06": 8.3, "DD-PBE0": 8.3}, "range_in_decades": 0.9}, "400 °C": {"prefactor_THz": 0.079, "log10_of_the_rate_per_second": {"r²SCAN": 8.2, "HSE06": 8.9, "DD-PBE0": 8.9}, "range_in_decades": 0.7}}, "notes": ["At the saddle, a run in relaxed HSE06 failed.", "No rate is given where the highest saddle counted, with its zero-point energy, is under 2kT, or where it would pass kT/h, as the theory then fails."]}], "notes": ["It also shifts to and from a neighbouring place, over less than 0.2 eV and with too low a barrier back to count as a hop."]}, {"charge": "0", "start": {"vacant_O_site_in_the_perfect_film": {"its_metals_(and_how_many_O_each_has)": "Sb at 1.99 Å (6 O), In at 2.16 Å (5 O), In at 2.22 Å (5 O)", "Bader_charge_e": -1.3, "electron's_potential_energy_over_the_mean_at_O_eV": -0.12}, "trapped_electrons": {"in_a_bond_or_lone_pair_whose_level_is_mixed_with_r²SCAN's_highest_valence_state,_or_lies_under_it": "Sb with 4 O (and gains 1.10 e)"}}, "search": "14 relaxations at neighbouring places, 16 NEBs and 16 saddles", "ionising": "It can give electrons to the conduction band. In r²SCAN the lowest such way found has its top 0.61 eV over the start. That is only an upper bound, and has no rate, since the band lies well over its true edge at this k-point. That way is lower than any hop that was found at this charge, so in r²SCAN it would probably ionise first.", "hops": [{"hop": "the vacancy moves", "saddles_on_the_way": 2, "film's_change": {"furthest_move": "O by 3.43 Å", "move_over_0.5_Å": "4 O and 1 In", "bonds_broken": "4 In–O and 1 Sb–O", "bonds_made": "3 In–O and 2 Sb–O"}, "saddle": {"its_unstable_mode_moves_most": "O", "moving_O's_metals": "In at 2.02 Å (5 O), In at 2.04 Å (5 O)", "atoms_within_3.5_Å_of_the_moving_O_xyz": "O 0.00 0.00 0.00; In 1.66 -0.86 0.78; In -0.06 1.94 -0.63; O -2.12 1.38 -0.99; Sb -0.48 1.19 2.51; O -2.05 -1.92 -0.78; O 1.58 0.75 2.40; O 0.57 -2.16 2.01; O 1.99 2.17 -0.83; O 2.84 -0.70 -1.09; O 0.85 -2.73 -1.26; In -2.10 -1.97 1.27; O 0.24 2.88 1.36; In -2.55 -0.37 -1.95; In 1.68 -1.53 -2.65", "imaginary_wavenumber_cm⁻¹": 130}, "end": {"trapped_electrons": {"of_the_highest_filled_level": "Sb with 5 O has 27% (and gains 1.04 e)"}, "metals_about_the_emptied_site": "In2Sb"}, "end_over_the_start_eV": {"r²SCAN": -0.35, "HSE06": -0.39, "DD-PBE0": -0.39, "HISS": -0.51, "HSE06, relaxed": -0.35}, "barrier_eV": {"HSE06": 2.04, "DD-PBE0": 2.07, "HISS": 2.26, "HSE06, relaxed": 2.05}, "barrier's_range_across_methods": {"eV": 0.3, "percent_of_their_mean": 15}, "repeats": [{"method": "Exact exchange with RPA correlation in our DFT code, on r²SCAN's orbitals, with a screening cutoff of 200 eV and at the same k-point and structures. The program warns of so coarse a mesh, but in one InGaZnO₄ cell a 2×2×2 one moved a level and two barriers by under 0.01 eV (about 1% of a barrier).", "barrier_eV": 2.12}], "zero-point_change_eV": -0.04, "rates": {"100 °C": {"prefactor_THz": 95.0, "log10_of_the_rate_per_second": {"HSE06": -13.6, "DD-PBE0": -13.9, "HISS": -16.6, "HSE06, relaxed": -13.7}, "range_in_decades": 3.0}, "250 °C": {"prefactor_THz": 90.0, "log10_of_the_rate_per_second": {"HSE06": -5.7, "DD-PBE0": -6.0, "HISS": -7.8, "HSE06, relaxed": -5.8}, "range_in_decades": 2.1}, "400 °C": {"prefactor_THz": 88.0, "log10_of_the_rate_per_second": {"HSE06": -1.4, "DD-PBE0": -1.5, "HISS": -3.0, "HSE06, relaxed": -1.4}, "range_in_decades": 1.6}}, "notes": ["At the saddle, in r²SCAN, the highest filled level lies over the conduction edge or within 0.3 eV of it, so in a larger cell the band may take its electrons."]}], "notes": ["The search went on past any minimum in which its electrons stayed on the same two metals, or in the same lone pair of a Sn, Sb or Ge, and counted that as its own site."]}], "note_on_the_runs": "A run of rough relaxations has up to four, with the time of all and the steps of the longest.", "run_times": ["rough r²SCAN relaxations of a search, in our DFT code, 12 runs (159 atoms): 177 to 1,664 s each on 4 vCPUs (AMD EPYC, Intel Xeon).", "rough r²SCAN bands, with their saddles and descents, in our DFT code, 100 runs (159 atoms): 171 to 5,094 s each on 4 vCPUs (AMD EPYC, Intel Xeon).", "r²SCAN saddle search and single point, in our DFT code, 5 runs (159 atoms): 346 to 714 s each on 8 vCPUs (AMD EPYC, Intel Xeon).", "single points in HSE06, DD-PBE0, HISS, with the search for lower states, in our DFT code, 8 runs (159 atoms): 38 to 94 s each on one H100.", "r²SCAN relaxation and single point, in our DFT code, 4 runs (159 atoms): 169 to 469 s each on 8 vCPUs (AMD EPYC, Intel Xeon).", "HSE06 relaxation and single point, in our DFT code, 4 runs (159 atoms): 21 to 24 s each on one H100.", "the whole cell's rough r²SCAN force constants, by finite differences, in our DFT code, 7 runs (159 atoms): 176 to 199 s each on one H100.", "HSE06 saddle search and single point, in our DFT code, 2 runs (159 atoms): 34 to 39 s each on one H100.", "single point with r²SCAN, then the RPA, in our DFT code, 4 runs (159 atoms): 92 to 97 s each on one H100.", "single points in r²SCAN, HSE06, DD-PBE0, HISS, with the search for lower states, in our DFT code, 2 runs (159 atoms): 39 to 41 s each on one H100."]}